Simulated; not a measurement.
{"material": "R-3m RbNdS₂(0001) on Fm-3m HfO₂(111)", "family": "junctions of semiconductors and insulators", "design": {"substrate": "HfO2 Fm-3m", "film": "RbNdS2", "fit": 1}, "method": "One abrupt interface between two stoichiometric slabs in vacuum, at 0 K, with the film strained to the substrate. Indices are on the axes of each space group's standard setting. Each crystal was relaxed beforehand in r²SCAN+rVV10 in VASP. The learned potential PET-MAD ranked its faces and endings, and with D3 chose the arrangement, and but for magnetic metals and some other magnets set the film's thinning and inner displacements and each slab's far face, which DFT holds as they are. r²SCAN+rVV10 in our DFT code (PAW, 480 eV, dipole correction) relaxed up to 6 Å on each side of the interface, and the same atoms of each slab alone, for up to three pairs of endings. The values are those of the pair with the highest work of separation less the cost of its two cuts, which is the potential's less what the bare slabs gain in DFT. Band edges are those of the unstrained bulk crystals in HSE06, plus any spin–orbit shift from r²SCAN in VASP, lined up by the atoms' potentials in each slab's middle, and followed to the interface along any field there.", "check_against_measurements": {"summary": "The valence offsets were compared with published measurements on 103 pairs, whatever face was measured, and the conduction offsets on 40, many of them derived from measured gaps. They were 0.91 and 0.93 eV off (root mean square). Half of the valence offsets were within 0.38 eV, but 19 missed by over 1 eV, and the worst by 3.9 eV. Sorted afterwards, those with a face that is said to be made neutral by a partly filled plane, or with a warning of a field, did no better than predicting no change, and those with a gap of over 6 eV were about 1.2 eV off. The work and the dipole are unchecked. About a fifth of the library was added after this comparison: most of its magnets, ordered alloys and semimetals, every crystal of over 24 atoms, and those with Pr, Nd or a noble gas.", "properties": {"valence offset": {"bar": "missed, with a mean error in a change of 0.92 eV, against a bar of 0.35 and 1.76 for predicting no change", "least_change_taken_as_resolved": "0.95 eV"}, "conduction offset": {"bar": "missed, with a mean error in a change of 0.70 eV, against a bar of 0.35 and 1.42 for predicting no change", "least_change_taken_as_resolved": "0.95 eV"}}}, "known_limit": "Our DFT code often warns that a k-mesh, which is shifted off Γ, lacks the crystal's symmetry. For 107 bulk crystals with that warning, the HSE06 gaps were within 0.1 eV of VASP's. Its effect on the slabs is untested.", "warnings": ["The 4f electrons of Nd are held in the core, as for a trivalent atom, by pslibrary's PAW files with an added f projector that was set by agreement with VASP.", "In real RbNdS₂, 4f levels can lie inside this gap, which may then be narrower, and neither code has them.", "Nothing tests how far the two crystals would react in time, or whether this interface could be grown. Other faces, endings or oxygen contents can give very different values."], "caution": "Some of these results are doubtful; see the notes after them.", "substrate": {"formula": "HfO2", "space_group": "Fm-3m", "lattice_lengths_A": [5.038, 5.038, 5.038], "face": "(111)", "cells_in_the_ending": 1, "outer_planes_before_relaxing": "O, Hf at 0.7 Å, O at 1.5 Å, O at 2.9 Å", "on_the_relaxed_bare_face": "each element's outermost atom lies at a depth of 0.0 Å for O and 0.8 Å for Hf", "hse06_gap_eV": 5.43, "r2scan_rvv10_gap_without_spin_orbit_coupling_eV": 4.29, "spin_orbit_coupling_included": true, "bare_ionisation_energy_eV": 7.86, "bare_electron_affinity_eV": 2.43}, "film": {"formula": "RbNdS2", "space_group": "R-3m", "lattice_lengths_A": [4.196, 4.196, 22.913], "face": "(0001)", "cells_in_the_ending": 2, "outer_planes_before_relaxing": "Rb, S₂ at 2.3 Å", "on_the_relaxed_bare_face": "each element's outermost atom lies at a depth of 0.0 Å for Rb, 2.0 Å for S and 3.5 Å for Nd", "note": "The lattice lengths are the unstrained crystal's, and the bare levels the strained film's.", "hse06_gap_eV": 3.08, "r2scan_rvv10_gap_without_spin_orbit_coupling_eV": 2.53, "spin_orbit_coupling_included": true, "bare_ionisation_energy_eV": 2.28, "bare_electron_affinity_eV": -0.79}, "fit": "6 cells of RbNdS₂(0001) on 8 of HfO₂(111), with [1-100] along [10-1], in 87.9 Å² and 240 atoms; the film is strained by −2.0% and −2.0% in the plane and +1.8% along its normal", "values": {"valence_offset_eV": 4.75, "conduction_offset_eV": 2.39, "work_of_separation_J_per_m2": 0.18, "shortest_distance_across_A": 3.0, "interface_dipole_eV": -0.83, "alignment": "staggered (type II), with the lower conduction edge in HfO₂ and the higher valence edge in RbNdS₂"}, "standard_errors": {"valence_offset_eV": 0.2, "conduction_offset_eV": 0.2, "interface_dipole_eV": 0.2}, "definitions": {"valence_offset_eV": "The film's valence edge less the substrate's.", "conduction_offset_eV": "The film's conduction edge less the substrate's.", "work_of_separation_J_per_m2": "The energy to part the interface into two relaxed slabs, with the film still strained.", "shortest_distance_across_A": "The shortest distance between an atom of the substrate and one of the film.", "interface_dipole_eV": "How far joining raises the film's levels against the substrate's, from where a common vacuum level puts them.", "standard_errors": "Rough allowances for tied endings, a field in a slab, charge in r²SCAN's bands or a semimetal's gap on the k-mesh. They aren't statistical, and leave out the method's own error."}, "search": ["the learned potential PET-MAD, with D3's dispersion, relaxed 32 placings, and has a work of separation of 0.61 J/m² for this one", "HfO₂ ends, before relaxing and in one cell of its face, in O, Hf at 0.7 Å, O at 1.5 Å, O at 2.9 Å", "RbNdS₂(0001) is made neutral by a partly filled outer plane, and ends, before relaxing and in 2 cells of its face, in Rb, S₂ at 2.3 Å", "the potential has no spin, and was given La in place of Nd"], "other_endings": [], "bonding": "shortest distance across 3.00 Å (Rb–O, the film's atom first); contacts within 1.17 times their covalent radii and 0.7 Å of both atoms' shortest: Rb–O 1.1 per nm² at 3.00 Å, Rb–Hf 1.1 per nm² at 3.76 Å", "structure": {"cell_A": [[7.125, 0.0, 0.0], [0.0, 12.34, 0.0], [0.0, 0.0, 60.48]], "symbols": "O Hf O O Hf O O Hf O O Hf O O Hf O O Hf O O Hf O O Hf O O Hf O O Hf O O Hf O O Hf O O Hf O O Hf O O Hf O O Hf O O Hf O O Hf O O Hf O O Hf O O Hf O O Hf O O Hf O O Hf O O Hf O O Hf O O Hf O O Hf O O Hf O O Hf O O Hf O O Hf O O Hf O O Hf O O Hf O O Hf O O Hf O O Hf O O Hf O O Hf O O Hf O O Hf O O Hf O O Hf O O Hf O O Hf O O Hf O O Hf O O Hf O O Hf O O Hf O O Hf O O Hf O O Hf O O Hf O O Hf O Rb S S Nd Nd S S Rb Rb S S Nd Nd S S Rb Rb S S Nd Nd S S Rb Rb S S Nd Nd S S Rb Rb S S Nd Nd S S Rb Rb S S Nd Nd S S Rb Rb S S Nd Nd S S Rb Rb S S Nd Nd S S Rb Rb S S Nd Nd S S Rb", "substrate_atoms": 168, "positions_from_the_learned_potential_A": [[0.0, 2.06, 7.9], [7.12, 12.33, 8.7], [1.78, 1.03, 9.43], [0.0, 12.34, 10.84], [1.78, 1.03, 11.58], [7.12, 2.06, 12.3], [1.78, 1.03, 13.77], [0.0, 2.06, 14.5], [0.0, 0.0, 15.23], [0.0, 2.06, 16.68], [0.0, 0.0, 17.41], [1.78, 1.03, 18.14], [0.0, 0.0, 19.59], [1.78, 1.03, 20.32], [0.0, 2.06, 21.04], [1.79, 1.04, 22.54], [7.12, 2.07, 23.22], [7.12, 12.33, 23.97], [0.01, 1.99, 25.45], [0.01, 12.32, 26.08], [1.87, 1.07, 27.02], [3.56, 2.06, 7.9], [3.56, 12.33, 8.7], [5.34, 1.03, 9.43], [3.56, 12.34, 10.84], [5.34, 1.03, 11.58], [3.56, 2.06, 12.3], [5.34, 1.03, 13.77], [3.56, 2.06, 14.5], [3.56, 0.0, 15.23], [3.56, 2.06, 16.68], [3.56, 0.0, 17.41], [5.34, 1.03, 18.14], [3.56, 0.0, 19.59], [5.34, 1.03, 20.32], [3.56, 2.06, 21.04], [5.33, 1.05, 22.53], [3.56, 2.06, 23.2], [3.57, 12.31, 23.99], [3.55, 2.07, 25.34], [3.56, 0.05, 26.09], [5.25, 1.09, 27.01], [1.78, 5.14, 7.9], [1.78, 3.08, 8.7], [3.56, 4.11, 9.43], [1.78, 3.08, 10.84], [3.56, 4.11, 11.58], [1.78, 5.14, 12.3], [3.56, 4.11, 13.77], [1.78, 5.14, 14.5], [1.78, 3.09, 15.23], [1.78, 5.14, 16.68], [1.78, 3.09, 17.41], [3.56, 4.11, 18.14], [1.78, 3.09, 19.59], [3.56, 4.11, 20.32], [1.78, 5.14, 21.04], [3.57, 4.09, 22.54], [1.77, 5.14, 23.22], [1.73, 3.12, 24.01], [1.82, 5.17, 25.44], [1.78, 3.09, 26.11], [3.57, 4.03, 27.02], [0.0, 8.23, 7.9], [7.12, 6.16, 8.7], [1.78, 7.2, 9.43], [0.0, 6.17, 10.84], [1.78, 7.2, 11.58], [7.12, 8.23, 12.3], [1.78, 7.2, 13.77], [0.0, 8.23, 14.5], [0.0, 6.17, 15.23], [0.0, 8.23, 16.68], [0.0, 6.17, 17.41], [1.78, 7.2, 18.14], [0.0, 6.17, 19.59], [1.78, 7.2, 20.32], [0.0, 8.23, 21.04], [1.77, 7.22, 22.54], [7.12, 8.23, 23.21], [0.0, 6.13, 24.0], [7.12, 8.19, 25.39], [7.11, 6.15, 26.1], [1.81, 7.24, 26.98], [5.35, 5.14, 7.9], [5.34, 3.08, 8.7], [0.0, 4.11, 9.43], [5.34, 3.08, 10.84], [7.12, 4.11, 11.58], [5.34, 5.14, 12.3], [7.12, 4.11, 13.77], [5.34, 5.14, 14.5], [5.34, 3.09, 15.23], [5.34, 5.14, 16.68], [5.34, 3.09, 17.41], [7.12, 4.11, 18.14], [5.34, 3.09, 19.59], [0.0, 4.11, 20.32], [5.34, 5.14, 21.04], [7.12, 4.11, 22.5], [5.35, 5.13, 23.21], [5.39, 3.11, 24.02], [5.3, 5.17, 25.42], [5.33, 3.08, 26.12], [7.11, 4.12, 26.91], [3.56, 8.23, 7.9], [3.56, 6.16, 8.7], [5.34, 7.2, 9.43], [3.56, 6.17, 10.84], [5.34, 7.2, 11.58], [3.56, 8.23, 12.3], [5.34, 7.2, 13.77], [3.56, 8.23, 14.5], [3.56, 6.17, 15.23], [3.56, 8.23, 16.68], [3.56, 6.17, 17.41], [5.34, 7.2, 18.14], [3.56, 6.17, 19.59], [5.34, 7.2, 20.32], [3.56, 8.23, 21.04], [5.36, 7.22, 22.54], [3.56, 8.24, 23.21], [3.56, 6.17, 23.95], [3.57, 8.21, 25.38], [3.56, 6.22, 26.04], [5.33, 7.22, 26.99], [1.78, 11.31, 7.9], [1.78, 9.25, 8.7], [3.56, 10.28, 9.43], [1.78, 9.25, 10.84], [3.56, 10.28, 11.58], [1.78, 11.31, 12.3], [3.56, 10.28, 13.77], [1.78, 11.31, 14.5], [1.78, 9.26, 15.23], [1.78, 11.31, 16.68], [1.78, 9.26, 17.41], [3.56, 10.28, 18.14], [1.78, 9.26, 19.59], [3.56, 10.28, 20.32], [1.78, 11.31, 21.04], [3.56, 10.28, 22.51], [1.78, 11.31, 23.22], [1.79, 9.28, 24.01], [1.76, 11.36, 25.43], [1.77, 9.24, 26.11], [3.56, 10.25, 26.94], [5.35, 11.31, 7.9], [5.34, 9.25, 8.7], [0.0, 10.28, 9.43], [5.34, 9.25, 10.84], [7.12, 10.28, 11.58], [5.34, 11.31, 12.3], [7.12, 10.28, 13.77], [5.34, 11.31, 14.5], [5.34, 9.26, 15.23], [5.34, 11.31, 16.68], [5.34, 9.26, 17.41], [7.12, 10.28, 18.14], [5.34, 9.26, 19.59], [0.0, 10.28, 20.32], [5.34, 11.31, 21.04], [0.01, 10.27, 22.52], [5.34, 11.31, 23.21], [5.34, 9.29, 24.01], [5.37, 11.35, 25.46], [5.36, 9.25, 26.11], [0.02, 10.24, 26.95], [3.52, 6.16, 52.58], [5.87, 6.16, 50.53], [2.34, 8.22, 50.56], [1.12, 6.16, 48.97], [4.71, 8.22, 48.92], [3.49, 6.16, 47.33], [7.09, 8.22, 47.32], [2.32, 8.22, 45.05], [5.89, 6.16, 45.05], [4.7, 8.22, 42.74], [1.14, 6.16, 42.74], [7.07, 8.22, 41.17], [3.51, 6.16, 41.17], [2.32, 8.22, 39.6], [5.89, 6.16, 39.6], [1.14, 6.16, 37.28], [4.7, 8.22, 37.28], [3.54, 6.15, 35.08], [7.05, 8.21, 35.07], [5.9, 6.16, 33.38], [2.31, 8.21, 33.47], [1.16, 6.17, 31.9], [4.67, 8.22, 31.87], [3.5, 6.17, 29.7], [3.52, 10.27, 52.58], [5.87, 10.28, 50.53], [2.34, 12.33, 50.56], [1.12, 10.27, 48.97], [4.71, 12.33, 48.92], [3.49, 10.28, 47.33], [7.09, 12.33, 47.32], [2.32, 12.33, 45.05], [5.89, 10.27, 45.05], [4.7, 12.33, 42.74], [1.14, 10.27, 42.74], [7.07, 12.33, 41.17], [3.51, 10.27, 41.17], [2.32, 12.33, 39.6], [5.89, 10.28, 39.6], [1.14, 10.27, 37.28], [4.7, 12.33, 37.28], [3.53, 10.28, 35.09], [7.05, 12.34, 35.07], [5.89, 10.28, 33.4], [2.31, 12.34, 33.47], [1.15, 10.27, 31.94], [4.67, 12.33, 31.87], [3.41, 10.28, 29.78], [3.52, 2.04, 52.58], [5.87, 2.05, 50.53], [2.34, 4.1, 50.56], [1.12, 2.05, 48.97], [4.71, 4.1, 48.92], [3.49, 2.05, 47.33], [7.09, 4.11, 47.32], [2.32, 4.1, 45.05], [5.89, 2.05, 45.05], [4.7, 4.1, 42.74], [1.14, 2.05, 42.74], [7.07, 4.1, 41.17], [3.51, 2.05, 41.17], [2.32, 4.11, 39.6], [5.89, 2.05, 39.6], [1.14, 2.05, 37.28], [4.7, 4.1, 37.28], [3.54, 2.06, 35.07], [7.06, 4.1, 35.06], [5.9, 2.05, 33.37], [2.31, 4.1, 33.44], [1.17, 2.04, 31.89], [4.68, 4.1, 31.85], [3.54, 2.04, 29.61]], "relaxed_positions_A": [[0.0, 2.06, 7.9], [7.12, 12.33, 8.7], [1.78, 1.03, 9.43], [0.0, 12.34, 10.84], [1.78, 1.03, 11.58], [7.12, 2.06, 12.3], [1.78, 1.03, 13.77], [0.0, 2.06, 14.5], [0.0, 0.0, 15.23], [0.0, 2.06, 16.68], [0.0, 0.0, 17.41], [1.78, 1.03, 18.14], [0.0, 0.0, 19.59], [1.78, 1.03, 20.32], [0.0, 2.06, 21.04], [1.79, 1.04, 22.53], [7.12, 2.06, 23.25], [7.12, 12.32, 23.96], [0.01, 1.99, 25.41], [0.0, 12.33, 26.12], [1.84, 1.07, 26.96], [3.56, 2.06, 7.9], [3.56, 12.33, 8.7], [5.34, 1.03, 9.43], [3.56, 12.34, 10.84], [5.34, 1.03, 11.58], [3.56, 2.06, 12.3], [5.34, 1.03, 13.77], [3.56, 2.06, 14.5], [3.56, 0.0, 15.23], [3.56, 2.06, 16.68], [3.56, 0.0, 17.41], [5.34, 1.03, 18.14], [3.56, 0.0, 19.59], [5.34, 1.03, 20.32], [3.56, 2.06, 21.04], [5.33, 1.05, 22.53], [3.56, 2.06, 23.23], [3.57, 12.3, 23.98], [3.55, 2.05, 25.34], [3.56, 0.03, 26.11], [5.28, 1.08, 26.95], [1.78, 5.14, 7.9], [1.78, 3.08, 8.7], [3.56, 4.11, 9.43], [1.78, 3.08, 10.84], [3.56, 4.11, 11.58], [1.78, 5.14, 12.3], [3.56, 4.11, 13.77], [1.78, 5.14, 14.5], [1.78, 3.09, 15.23], [1.78, 5.14, 16.68], [1.78, 3.09, 17.41], [3.56, 4.11, 18.14], [1.78, 3.09, 19.59], [3.56, 4.11, 20.32], [1.78, 5.14, 21.04], [3.57, 4.09, 22.52], [1.77, 5.14, 23.25], [1.75, 3.11, 24.0], [1.82, 5.17, 25.42], [1.78, 3.08, 26.13], [3.57, 4.05, 26.96], [0.0, 8.23, 7.9], [7.12, 6.16, 8.7], [1.78, 7.2, 9.43], [0.0, 6.17, 10.84], [1.78, 7.2, 11.58], [7.12, 8.23, 12.3], [1.78, 7.2, 13.77], [0.0, 8.23, 14.5], [0.0, 6.17, 15.23], [0.0, 8.23, 16.68], [0.0, 6.17, 17.41], [1.78, 7.2, 18.14], [0.0, 6.17, 19.59], [1.78, 7.2, 20.32], [0.0, 8.23, 21.04], [1.76, 7.22, 22.53], [7.13, 8.23, 23.24], [0.0, 6.12, 24.0], [7.12, 8.2, 25.36], [7.12, 6.17, 26.14], [1.78, 7.23, 26.94], [5.35, 5.14, 7.9], [5.34, 3.08, 8.7], [0.0, 4.11, 9.43], [5.34, 3.08, 10.84], [7.12, 4.11, 11.58], [5.34, 5.14, 12.3], [7.12, 4.11, 13.77], [5.34, 5.14, 14.5], [5.34, 3.09, 15.23], [5.34, 5.14, 16.68], [5.34, 3.09, 17.41], [7.12, 4.11, 18.14], [5.34, 3.09, 19.59], [0.0, 4.11, 20.32], [5.34, 5.14, 21.04], [7.12, 4.11, 22.49], [5.35, 5.13, 23.25], [5.38, 3.11, 24.02], [5.3, 5.18, 25.41], [5.34, 3.08, 26.14], [7.12, 4.11, 26.86], [3.56, 8.23, 7.9], [3.56, 6.16, 8.7], [5.34, 7.2, 9.43], [3.56, 6.17, 10.84], [5.34, 7.2, 11.58], [3.56, 8.23, 12.3], [5.34, 7.2, 13.77], [3.56, 8.23, 14.5], [3.56, 6.17, 15.23], [3.56, 8.23, 16.68], [3.56, 6.17, 17.41], [5.34, 7.2, 18.14], [3.56, 6.17, 19.59], [5.34, 7.2, 20.32], [3.56, 8.23, 21.04], [5.36, 7.22, 22.53], [3.56, 8.24, 23.24], [3.56, 6.16, 23.94], [3.57, 8.19, 25.38], [3.56, 6.19, 26.07], [5.35, 7.23, 26.94], [1.78, 11.31, 7.9], [1.78, 9.25, 8.7], [3.56, 10.28, 9.43], [1.78, 9.25, 10.84], [3.56, 10.28, 11.58], [1.78, 11.31, 12.3], [3.56, 10.28, 13.77], [1.78, 11.31, 14.5], [1.78, 9.26, 15.23], [1.78, 11.31, 16.68], [1.78, 9.26, 17.41], [3.56, 10.28, 18.14], [1.78, 9.26, 19.59], [3.56, 10.28, 20.32], [1.78, 11.31, 21.04], [3.56, 10.27, 22.5], [1.78, 11.31, 23.25], [1.79, 9.28, 24.01], [1.76, 11.36, 25.41], [1.77, 9.24, 26.13], [3.56, 10.26, 26.9], [5.35, 11.31, 7.9], [5.34, 9.25, 8.7], [0.0, 10.28, 9.43], [5.34, 9.25, 10.84], [7.12, 10.28, 11.58], [5.34, 11.31, 12.3], [7.12, 10.28, 13.77], [5.34, 11.31, 14.5], [5.34, 9.26, 15.23], [5.34, 11.31, 16.68], [5.34, 9.26, 17.41], [7.12, 10.28, 18.14], [5.34, 9.26, 19.59], [0.0, 10.28, 20.32], [5.34, 11.31, 21.04], [0.0, 10.26, 22.51], [5.34, 11.31, 23.25], [5.33, 9.29, 24.01], [5.37, 11.35, 25.42], [5.36, 9.24, 26.13], [0.01, 10.24, 26.9], [3.52, 6.16, 52.58], [5.87, 6.16, 50.53], [2.33, 8.22, 50.56], [1.11, 6.16, 48.97], [4.71, 8.22, 48.92], [3.48, 6.16, 47.33], [7.09, 8.22, 47.32], [2.32, 8.22, 45.06], [5.88, 6.16, 45.06], [4.7, 8.22, 42.74], [1.13, 6.16, 42.74], [7.07, 8.22, 41.17], [3.51, 6.16, 41.17], [2.32, 8.22, 39.6], [5.88, 6.16, 39.6], [1.13, 6.16, 37.28], [4.7, 8.22, 37.28], [3.53, 6.16, 34.98], [7.05, 8.22, 34.98], [5.9, 6.16, 33.38], [2.3, 8.22, 33.44], [1.15, 6.17, 31.86], [4.68, 8.21, 31.85], [3.48, 6.17, 29.83], [3.52, 10.27, 52.58], [5.87, 10.28, 50.53], [2.33, 12.33, 50.56], [1.11, 10.27, 48.97], [4.71, 12.33, 48.92], [3.48, 10.28, 47.33], [7.09, 12.33, 47.32], [2.32, 12.33, 45.06], [5.88, 10.28, 45.06], [4.7, 12.33, 42.74], [1.13, 10.28, 42.74], [7.07, 12.33, 41.17], [3.51, 10.28, 41.17], [2.32, 12.33, 39.6], [5.88, 10.28, 39.6], [1.13, 10.28, 37.28], [4.7, 12.33, 37.28], [3.52, 10.28, 34.99], [7.05, 12.34, 34.97], [5.9, 10.28, 33.39], [2.3, 12.34, 33.44], [1.14, 10.27, 31.88], [4.68, 12.34, 31.84], [3.48, 10.27, 29.89], [3.52, 2.04, 52.58], [5.87, 2.05, 50.53], [2.33, 4.1, 50.56], [1.11, 2.05, 48.97], [4.71, 4.11, 48.92], [3.48, 2.05, 47.33], [7.09, 4.11, 47.32], [2.32, 4.11, 45.06], [5.88, 2.05, 45.06], [4.7, 4.11, 42.74], [1.13, 2.05, 42.74], [7.07, 4.11, 41.17], [3.51, 2.05, 41.17], [2.32, 4.11, 39.6], [5.88, 2.05, 39.6], [1.13, 2.05, 37.28], [4.7, 4.11, 37.28], [3.53, 2.05, 34.98], [7.06, 4.1, 34.97], [5.91, 2.05, 33.37], [2.31, 4.1, 33.42], [1.15, 2.05, 31.86], [4.68, 4.11, 31.82], [3.49, 2.04, 29.81]], "largest_force_eV_per_A": 0.056}, "notes_on_the_results": {"warnings": ["RbNdS₂'s bare levels, and so the dipole, are those of its partly filled plane, and may be far from a real surface's. So may the line-up, where the crystals hardly bond.", "In r²SCAN's narrower gaps the two crystals' bands overlap, so charge that passes between them may make the offsets too small."]}, "run_times": ["structure search with the learned potential PET-MAD and D3 (240 atoms): 614 s on 16 vCPUs (AMD EPYC).", "r²SCAN+rVV10 potentials and edges of a bulk crystal in our DFT code, 2 runs (3 to 4 atoms): 6 to 7 s each on 16 vCPUs (AMD EPYC, Intel Xeon).", "HSE06 band edges of a bulk crystal in our DFT code (3 atoms): 8 s on 16 vCPUs (Intel Xeon).", "HSE06 band edges of a bulk crystal in our DFT code (4 atoms): 14 s on 16 vCPUs (AMD EPYC).", "r²SCAN+rVV10 relaxation of a slab in our DFT code, 3 runs (72 to 240 atoms): 77 to 1,814 s each on 16 vCPUs (Intel Xeon).", "r²SCAN+rVV10 single point of a slab in our DFT code, 3 runs (72 to 240 atoms): 36 to 3,171 s each on 16 vCPUs (AMD EPYC, Intel Xeon)."]}